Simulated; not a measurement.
{"formula": "SeS", "space_group": "P1", "property": "surface energy and band edges", "of": {"face": "(1 -1 0)", "terminations": ["Se, with S at 0.10 Å beneath it as cut", "2 Se, with 2 S at 0.85 Å beneath it as cut"]}, "method": {"name": "r²SCAN+rVV10 on a slab", "program": "dft"}, "notes": ["The cut breaks no bond between nearest neighbours.", "The slab's two sides differ, so its energy and stress are their means, and any pair of numbers is in the order of the terminations.", "The slab is bare and stoichiometric. A learned potential (PET-OMat) chose its cut.", "The remaining notes are on the crystal's structure and ground state.", "The gap in r²SCAN+rVV10 is typically 20 to 30% too narrow, by our tests."], "caution": "Some of these results are doubtful; see the notes after them.", "values": {"mean_surface_energy_J_per_m2": null, "ionisation_energy_eV": null, "electron_affinity_eV": null}, "structure": {"cell": {"a": 4.273, "b": 4.34, "c": 9.434, "alpha": 89.98, "beta": 90.27, "gamma": 118.15}, "sites": [["Se", "1a", 0, 0, 0], ["Se", "1a", 0.0042, 0.0058, 0.5108], ["Se", "1a", 0.7728, 0.2282, 0.1783], ["S", "1a", 0.5772, 0.8123, 0.8314], ["S", "1a", 0.5829, 0.811, 0.3437], ["S", "1a", 0.7697, 0.1977, 0.6795]], "relaxed_in": "r²SCAN+rVV10", "starting_structure": "a guess, made by putting other elements into another crystal's structure, and relaxing or resizing it with learned potentials", "slab": {"atoms": 42, "thickness_A": 25.9, "surface_cell": {"a": 4.43, "b": 9.43, "gamma": 90.2}}}, "ground_state": {"method": "r²SCAN+rVV10", "program": "dft", "energy_above_hull_meV_per_atom": 42, "magnetic_order": "none"}, "notes_on_the_results": {"notes": ["As cut, the slab has an electric field inside, from a polar cut or from charge that passes between its sides, and it wasn't relaxed. Another termination of this face needn't have one. Such a field tilts a slab's levels, and makes its energy depend on its thickness. So its figures are unreliable, and none is given as a value."], "on_the_method": {"known_error": "None applies, since it gives no value."}}, "run_times": {"this_property": ["The learned potential PET-OMat, first guess at the structure, which DFT may not use (6 atoms): 17 s on 4 vCPUs (AMD EPYC).", "The learned potential PET-OMat, screening and relaxations of candidate slabs, 6 runs (at most 128 atoms): from 52 s (1 face) to 5.9 min (14 faces) on 16 vCPUs, summing to 13 min.", "r²SCAN+rVV10 single point, 22 runs: from 7 s (12 atoms, 120 k-points) to 3.8 min (84 atoms, 42 k-points, cell with vacuum) on 16 vCPUs (AMD EPYC), summing to 18 min.", "r²SCAN+rVV10 single point, 8 runs: from 8 s (6 atoms, 105 k-points) to 20 s (24 atoms, 6 k-points, cell with vacuum) on 4 vCPUs (AMD EPYC), summing to 1.9 min.", "r²SCAN+rVV10 relaxation in a fixed cell, 8 runs (cell with vacuum): from 25 s (24 atoms, 12 k-points, 8 steps) to 3.8 min (84 atoms, 9 k-points, 8 steps) on 16 vCPUs (AMD EPYC), summing to 11 min.", "r²SCAN+rVV10 single point with band energies, 4 runs (cell with vacuum): from 49 s (36 atoms, 15 k-points, bands at 35 k-points) to 6.0 min (84 atoms, 12 k-points, bands at 17 k-points) on 16 vCPUs (AMD EPYC), summing to 10 min.", "r²SCAN+rVV10 single point with band energies, 2 runs (6 atoms, bands at 1 k-point): 6 s (50 k-points) and 7 s (72 k-points) on 4 vCPUs (AMD EPYC).", "HSE06 single point with band energies (6 atoms, 72 k-points, bands at 5 k-points): 27 s on 16 vCPUs (AMD EPYC).", "HSE06 single point, 4 runs (cell with vacuum): from 33 s (24 atoms, 6 k-points) to 2.3 min (60 atoms, 4 k-points) on 16 vCPUs (AMD EPYC), summing to 5.3 min.", "Together these used 16 vCPU-hours.", "These runs were for 7 cuts of its faces together."]}}